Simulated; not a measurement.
{"property": "binding of a point defect to a dislocation", "host": "W", "host_structure": "bcc", "dislocation": "1/2⟨111⟩ edge dislocation", "burgers_vector": "1/2⟨111⟩, 2.73 Å long", "line": "⟨112⟩", "glide_plane": "{110}", "defect": "Hf in place of W", "series": ["Substitutes for W, and its vacancy, at the 1/2⟨111⟩ edge dislocation in W, by defect", "Hf in place of W at the dislocations of W, by dislocation", "Substitutional Hf at the 1/2⟨111⟩ edge dislocation in bcc elements, by host"], "definition": "The defect's energy in the perfect crystal less that at its best place found at the core, each over the same cell without it, so that a positive value means attraction. The defect is defined by the atoms added and removed, and may take any shape.", "cell": "A periodic cell of 609 atoms, 7.7 Å long along the line, has two straight dislocations of opposite sign. Each lies 24 Å from the nearest other, and the cell was strained to cancel its mean normal stresses across the line, which leaves shear stresses of up to 0.2 GPa. One dislocation takes the defect.", "method": "Plane-wave PAW DFT in our DFT code, at 0 K, with no vibrations or spin–orbit coupling. Every run has a cutoff of 330 eV (the middle of its fade, and below the program's default for many elements), with our DFT code's larger frozen core for W, and Gaussian smearing of 0.25 eV. PBEsol relaxed the structures, at its own lattice. The values in r²SCAN and RPBE are single points on those, scaled to each one's own volume. Each supercell's energy follows our DFT code's search for lower electronic states, magnetic ones included. The reference is a perfect supercell of 216 atoms with the same length along the line. Forces are under 0.02 eV/Å, with the atoms over 11 Å across the line from the defect held, on a 1×1×2 k-mesh that is shifted by a quarter step. Half-shifted meshes of 2×2×8 and 3×3×8 in the two cells, run from the same moments with no new search, change PBEsol's binding by +0.06 eV, which is added to each method's value. They also decide between places within 0.08 eV.", "search": "At the core the learned potential PET-MAD made 48 relaxations, from unlike sites and from random leaps. DFT relaxed 5 structures: the lowest of those and some sites picked for their strain or bonding. The perfect crystal was searched likewise, with 1 in DFT.", "known_errors": "This kind of calculation narrowly missed its check against measurements. r²SCAN gave 9 of 13 bindings within a factor of 1.5 (median error 18%), while H in Al, N in Fe, O in Ta and Ag in Al were 36 to 70% too weak. Differences between like cases had 13 of 16 signs right, but a median error of 53%, where 50% was allowed. That covers only the hosts Al, Fe, Ni, Cu, Ag, Ta and W. In a test with embedded-atom potentials, this cell bound a vacancy 6% more strongly in W and 2% more strongly in Fe than a cell over twice as wide. In 5 DFT repeats, a line at least half as long again changed the binding by 0.015 eV (3%) on average. In 11 random cases, a search twice as wide and from another seed changed none by over 0.03 eV (3%). On nine bindings in Al, Cu, Mo and W, eight of them in smaller cells, r²SCAN in VASP differed by 0.012 eV (2%) on average, and by at most 0.035 eV (9%). On 27 in Al, Nb and Ta it differed by 0.029 eV (4%) on average, and most for Fe, whose moments differed too: by 0.12 eV (14%) in Ta, and by 0.23 eV in Nb, where our DFT code found no binding. In 58 tests of r²SCAN, PBEsol and RPBE on small cells, these settings gave forces within 0.5% of those at 600 eV with the default cores.", "binding_energy_eV": {"PBEsol": 0.98, "r²SCAN": 1.15, "RPBE": 1.04}, "agreement": "All find attraction. They span 0.17 eV, or 16% of their mean size.", "by_place": {"about": "PBEsol's binding at each unlike place that it relaxed, on the relaxations' mesh, plus the finer meshes' change of the best place's binding. So the other rows can be 0.1 eV off.", "columns": ["x from the core's middle (Å)", "y", "the clean site's volume (% over the crystal's)", "nearest atoms", "binding (eV)"], "rows": [[0.3, 1.7, 16.7, "14 W at 2.78–3.41 Å", 0.98], [-0.7, 1.7, 16.0, "14 W at 2.77–3.42 Å", 0.95], [-4.7, -14.0, -0.1, "14 W at 2.76–3.17 Å", 0.0, "between the dislocations"], [-0.2, -2.9, -5.0, "14 W at 2.64–3.13 Å", -0.35], [-1.0, -0.5, -2.9, "11 W at 2.52–3.14 Å", -0.54]]}, "structures_in_PBEsol": {"about": "Of the main states. Atoms are given in Å from the guest, with z along the line, and at the core y normal to {110}. The crystal's nearest neighbours are 2.73 Å apart. A Löwdin charge depends on its basis, and suits only a comparison of the two places.", "clean_core": {"atoms_unlike_the_crystal's_by_common_neighbour_analysis_in_7.73_ang_of_line": {"other": 12}}, "at_the_core": {"ang_from_the_core's_middle": 1.7, "side": "away from the extra half-plane (stretched)", "clean_site's_Voronoi_volume_percent_over_the_crystal's": 16.7, "nearest_atoms": "14 W at 2.78–3.41 Å", "ang_off_its_site": 0.14, "host_atoms_that_moved_over_0.3_bonds": 0, "Lowdin_charge_e": -0.01, "moment_added_to_the_cell_muB": 0.0, "atoms": ["Hf 0.00 0.00 0.00", "W 0.37 -2.41 1.34", "W 1.01 2.23 -1.32", "W -0.43 -2.41 -1.33", "W -1.03 2.23 1.32", "W 1.26 0.04 2.66", "W -1.28 0.03 -2.66", "W 3.25 0.14 0.03", "W 2.00 2.22 1.29", "W -2.02 2.22 -1.29", "W -3.28 0.13 -0.04", "W 2.05 -2.26 -1.22", "W -2.11 -2.27 1.22", "W 2.26 0.09 -2.53", "W -2.28 0.09 2.53", "W 2.87 -2.18 1.35", "W -2.93 -2.20 -1.36"]}, "in_the_perfect_crystal": {"nearest_atoms": "14 W at 2.77–3.16 Å", "ang_off_its_site": 0.0, "host_atoms_that_moved_over_0.3_bonds": 0, "Lowdin_charge_e": -0.13, "moment_added_to_the_cell_muB": 0.0, "atoms": ["Hf 0.00 0.00 0.00", "W 0.93 0.00 2.61", "W -0.93 0.00 -2.61", "W -0.92 2.26 1.31", "W -0.92 -2.26 1.31", "W 0.92 -2.26 -1.31", "W 0.92 2.26 -1.31", "W 2.77 0.00 0.00", "W -2.77 0.00 0.00", "W 1.83 2.24 1.29", "W 1.83 0.00 -2.58", "W -1.83 0.00 2.58", "W -1.83 -2.24 -1.29", "W 1.83 -2.24 1.29", "W -1.83 2.24 -1.29"]}}, "run_times": ["PBEsol relaxation of the host alone in the dipole's cell, with a search for lower electronic states, in our DFT code (609 atoms): 160 s on one H200.", "a search of a defect's sites and shapes, with the learned potential PET-MAD, 2 runs (216 to 609 atoms): 81 to 168 s each on 16 vCPUs (AMD EPYC).", "PBEsol relaxation of the defect in the dipole's cell, with a search for lower electronic states, in our DFT code, 5 runs (609 atoms): 126 to 138 s each on one H100.", "PBEsol single point of the host alone in the dipole's cell, on a finer mesh, in our DFT code (609 atoms): 91 s on one H200.", "PBEsol single point of the defect in the dipole's cell, on a finer mesh, in our DFT code, 2 runs (609 atoms): 90 to 91 s each on one H100.", "r²SCAN single point of the defect in the dipole's cell, with a search for lower electronic states, in our DFT code (609 atoms): 196 s on one H100.", "r²SCAN single point of the host alone in the dipole's cell, with a search for lower electronic states, in our DFT code (609 atoms): 192 s on one H200.", "RPBE single point of the defect in the dipole's cell, with a search for lower electronic states, in our DFT code (609 atoms): 111 s on one H100.", "RPBE single point of the host alone in the dipole's cell, with a search for lower electronic states, in our DFT code (609 atoms): 109 s on one H200.", "PBEsol relaxation of the host alone in the perfect supercell, with a search for lower electronic states, in our DFT code (216 atoms): 879 s on 8 vCPUs (AMD EPYC).", "PBEsol relaxation of the defect in the perfect supercell, with a search for lower electronic states, in our DFT code (216 atoms): 22 s on one H100.", "PBEsol single point of the host alone in the perfect supercell, on a finer mesh, in our DFT code (216 atoms): 26 s on one H200.", "PBEsol single point of the defect in the perfect supercell, on a finer mesh, in our DFT code (216 atoms): 24 s on one H100.", "r²SCAN single point of the defect in the perfect supercell, with a search for lower electronic states, in our DFT code (216 atoms): 29 s on one H100.", "r²SCAN single point of the host alone in the perfect supercell, with a search for lower electronic states, in our DFT code (216 atoms): 1,447 s on 8 vCPUs (AMD EPYC).", "RPBE single point of the defect in the perfect supercell, with a search for lower electronic states, in our DFT code (216 atoms): 19 s on one H100.", "RPBE single point of the host alone in the perfect supercell, with a search for lower electronic states, in our DFT code (216 atoms): 934 s on 8 vCPUs (AMD EPYC)."]}